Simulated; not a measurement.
{"formula": "AsP2O7", "space_group": "P1", "property": "effective masses", "method": {"name": "r²SCAN without spin–orbit coupling or phonons, as the bare bands' conductivity masses, averaged over each edge's carriers at 300 K", "program": "The DFT code and BoltzTraP2 26.3.1"}, "notes": ["A carrier's mass is the harmonic mean over directions.", "The distance to the next band is the least at one k-point, among the states within 0.1 eV of the edge.", "Coordinates of k are in the reciprocal axes of the conventional cell.", "The remaining notes are on the crystal's structure and ground state.", "The gap in r²SCAN is typically 20 to 30% too narrow, by our tests."], "caution": "Some of these results are doubtful; see the notes after them.", "structure": {"cell": {"a": 4.667, "b": 6.899, "c": 8.145, "alpha": 88.26, "beta": 89.16, "gamma": 72.87}, "sites": [["As", "1a", 0, 0, 0], ["As", "1a", 0.4807, 0.5653, 0.5154], ["P", "1a", 0.0272, 0.3782, 0.7637], ["P", "1a", 0.4215, 0.1995, 0.1957], ["P", "1a", 0.6228, 0.7565, 0.8367], ["P", "1a", 0.8432, 0.8276, 0.3274], ["O", "1a", 0.07, 0.1634, 0.8404], ["O", "1a", 0.0776, 0.8184, 0.4505], ["O", "1a", 0.1449, 0.1231, 0.1585], ["O", "1a", 0.3116, 0.4317, 0.7615], ["O", "1a", 0.331, 0.4066, 0.2543], ["O", "1a", 0.3778, 0.8229, 0.9667], ["O", "1a", 0.5118, 0.7703, 0.6611], ["O", "1a", 0.6045, 0.0475, 0.3353], ["O", "1a", 0.6259, 0.1647, 0.039], ["O", "1a", 0.6716, 0.6709, 0.3477], ["O", "1a", 0.7931, 0.5304, 0.8862], ["O", "1a", 0.8488, 0.8806, 0.8382], ["O", "1a", 0.8751, 0.3953, 0.5975], ["O", "1a", 0.9499, 0.8081, 0.1441]], "relaxed_in": "r²SCAN", "starting_structure": "a guess, made by putting other elements into another crystal's structure, and relaxing or resizing it with learned potentials"}, "values": {"electron_mass_mₑ": 4.7, "electron_masses_by_direction_mₑ": {"at 10° from b": 3.4, "at 25° from [10−1]": 4.8, "at 17° from [101]": 7.0}, "electron_density_of_states_mass_mₑ": 6.8, "effective_density_of_conduction_states_at_300_K_per_cm3": 4.4e+20, "conduction_bottom_at": "zone-boundary point k = (0, 0, 0.5)", "distance_to_the_next_conduction_band_eV": 2.0, "hole_mass_mₑ": 5.0, "hole_masses_by_direction_mₑ": {"at 6° from a": 2.8, "at 2° from the normal to the ab plane": 4.9, "at 6° from the normal to the ac plane": 29}, "hole_density_of_states_mass_mₑ": 7.3, "effective_density_of_valence_states_at_300_K_per_cm3": 4.9e+20, "valence_top_at": "near k = (0.04, 0.27, −0.47)", "distance_to_the_next_valence_band_eV": 0.9}, "ground_state": {"method": "r²SCAN", "program": "dft", "energy_above_hull_meV_per_atom": 3, "magnetic_order": "none"}, "notes_on_the_results": {"notes": ["The valence band comes within 0.02 eV of its top at the zone-boundary point k = (0, 0, 0.5) too."], "on_the_method": {"known_error": "We have no test on bands as narrow as its electrons' and holes', whose masses depend strongly on the functional, and whose real carriers often hop as small polarons."}}, "run_times": {"this_property": ["r²SCAN single point with band energies, 5 runs (20 atoms, 48 k-points): from 19 s (bands at 284 k-points) to 28 s (bands at 320 k-points) on 16 vCPUs, summing to 2.0 min.", "r²SCAN single point with band energies (20 atoms, 48 k-points, bands at 1 k-point): 22 s on 4 vCPUs (AMD EPYC).", "BoltzTraP2, band interpolation and Boltzmann transport (20 atoms, 2 bands, 401 irreducible k-points): 4 s on 4 vCPUs (AMD EPYC).", "Together these used 33 vCPU-minutes."]}}